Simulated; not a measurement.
{"title": "Native point defects in TaSi2", "crystal": {"formula": "TaSi2", "structure": "C40", "space group": "P6_222 (180)", "r²SCAN conventional cell's edges in Å, and its angles": [4.777, 4.777, 6.557, 90.0, 90.0, 120.0]}, "method": "Plane-wave PAW DFT in our DFT code, in a periodic cell of 162 sites, at the perfect crystal's lattice at 0 K, with no spin–orbit coupling or zero-point energy. The learned potential PET-MAD proposed the starting structures, and gives none of the values. Structures and vibrations are r²SCAN's, without spin, with 0.25 eV of Gaussian smearing and k-points about 0.25 Å⁻¹ apart. Energies are single points on an interpolated mesh that is three times as fine, extrapolated from 0.15 eV of smearing to none, each with a search for lower electronic and magnetic states at 0.25 Å⁻¹. PBEsol and RPBE take those structures, scaled to their own volumes of the crystal. The smooth cutoff's middle is 360 eV in r²SCAN and 360 eV in the others. Each energy is corrected to zero pressure, by r²SCAN's stress and bulk modulus.", "lab_check": "This method missed its lab check. The main method differed from the measured values of 12 energies of vacancies' formation and migration by 12% on average; 5 elements' activation energies of self-diffusion by 3% on average; 5 elements' diffusion coefficients at high temperatures by a factor of 6.9 on average (all too low); 7 tracers' activation energies in compounds by 27% on average (5 too high); and 4 tracers' diffusion coefficients in compounds by a factor of 110 on average (all too low). Those are in Al, Co, Cu, Mo, MoSi2, Ni2Si, Ni3Al, NiAl, TiAl and W, and we found no firm value for Ru, Rh or Ir. Only the compounds' tracers were outside our limits. Compounds were taken as exactly stoichiometric, though a slight excess of one element can move their energies by more than these misses.", "our_tests": "In r²SCAN, in five or six crystals of high symmetry, cells of over twice the size moved 24 single defects' formation energies by 2% on average (0.13 eV at most), and 10 vacancies' barriers by 2% (0.08 eV). One of those cells' 9 searches for an interstitial missed its lowest form, by 0.2 eV. Denser k-points moved such energies by under 1% on average, and prefactors by up to threefold. A second search, on another potential, repeated 20 of 20 defects' barriers, and VASP's single points differed on 13 by under 1% on average (0.04 eV at most). A search can still miss a lower form or route. ", "about": "Defects are dilute and in equilibrium, which a real film may be far from at 400 °C or less. All methods take their entropies from r²SCAN's classical harmonic vibrations, with any under 1.0 THz raised to that, and with an even thermal expansion to first order. Electrons' and spins' entropies are left out. A compound's formation energies are effective ones: the slope of the Arrhenius plot of a defect's number at 300 °C, at a fixed composition, which is about zero for the defect that holds an excess. An excess of either element is held in solution, though a real crystal may shed it as another phase. Lengths are in Å, volumes in Å³, charges in e and moments in μB. Directions have three indices. Bader charges are rough, and are left out where the program found their basins unstable.", "search": "Each unlike site's vacancy or antisite was shaken, and an extra atom was tried in the holes and as dumbbells. DFT relaxed the lowest few of each. A compound's vacancy may fall lower by taking in an atom of the other element, which isn't sought here.", "supercell": [[0.0, 0.0, -13.1139], [-7.1649, -12.41, 0.0], [-14.3298, 0.0, 0.0]], "perfect crystal, in r²SCAN": {"Si": {"mean Bader charge": -0.47, "mean Bader volume": 14.7}, "Ta": {"mean Bader charge": 0.94, "mean Bader volume": 13.8}}, "sets of far-apart defects that keep the composition, eV": {"the vacancies of one formula unit": {"r²SCAN": 6.0, "PBEsol": 6.29, "RPBE": 5.32}, "one antisite of each kind": {"r²SCAN": 6.79, "PBEsol": 6.44, "RPBE": 6.14}, "Ta's vacancy and interstitial": {"r²SCAN": 8.93, "PBEsol": 8.94, "RPBE": 8.38}, "Si's vacancy and interstitial": {"r²SCAN": 6.09, "PBEsol": 6.32, "RPBE": 5.8}}, "defects": [{"defect": "Si vacancy", "stoichiometric": {"effective formation energy, eV": {"r²SCAN": 2.0, "PBEsol": 2.1, "RPBE": 1.77}, "log10 of its share of the sites at 400 °C": {"r²SCAN": -14.5, "PBEsol": -15.2, "RPBE": -12.8}}, "0.2 at.% more Si": {"effective formation energy, eV": {"r²SCAN": 3.0, "PBEsol": 3.15, "RPBE": 2.66}, "log10 of its share of the sites at 400 °C": {"r²SCAN": -20.7, "PBEsol": -21.6, "RPBE": -18.1}}, "0.2 at.% more Ta": {"effective formation energy, eV": {"r²SCAN": 0.87, "PBEsol": 1.03, "RPBE": 0.75}, "log10 of its share of the sites at 400 °C": {"r²SCAN": -7.5, "PBEsol": -8.7, "RPBE": -6.6}}, "r²SCAN relaxation volume": -1.1, "in r²SCAN": {"parts": [{"part": "Si vacancy", "neighbours": {"Si": "2 at 2.44, 1 at 2.52, 2 at 2.68, 2 at 3.09", "Ta": "2 at 2.65, 2 at 2.77, 1 at 2.90"}, "neighbours in the perfect cell": {"Si": "2 at 2.55, 1 at 2.62, 2 at 2.83, 2 at 3.15", "Ta": "2 at 2.60, 2 at 2.72, 1 at 2.83"}, "neighbours' mean Bader charges": {"Si": -0.49, "Ta": 0.95}}]}, "structure": {"elements, in order": "Si107Ta54", "positions": [[-15.5846, -4.7914, -1.0868], [-13.0271, -4.8287, -5.3784], [-14.21, -6.8783, -3.2929], [-10.7376, -7.565, -1.1153], [-13.1454, -7.5651, -5.4415], [-11.9416, -5.4388, -9.8354], [-15.5783, -4.7953, -7.6483], [-13.0697, -4.7852, -12.0167], [-14.3291, -6.9641, -9.8377], [-10.6946, -7.6119, -7.6513], [-13.1885, -7.6117, -12.0197], [-7.1751, -5.4616, -3.2819], [-10.8561, -4.8288, -1.1785], [-8.2987, -4.7916, -5.4703], [-9.6732, -6.8783, -3.2639], [-5.9148, -7.6178, -1.0894], [-8.436, -7.6106, -5.4432], [-7.169, -5.4485, -9.8366], [-10.8133, -4.7853, -7.6542], [-8.3047, -4.7953, -12.0225], [-9.554, -6.9642, -9.8332], [-5.9146, -7.6178, -7.6502], [-8.4211, -7.6192, -12.0218], [-9.5622, -1.322, -3.283], [-13.1936, -0.6598, -1.0965], [-10.6894, -0.6598, -5.4605], [-11.9415, -2.9303, -3.2785], [-8.3161, -3.4862, -1.0804], [-10.8296, -3.5187, -5.4258], [-9.5587, -1.3137, -9.8319], [-13.1916, -0.6579, -7.6513], [-10.6914, -0.6578, -12.0196], [-11.9416, -2.8247, -9.8354], [-8.3054, -3.4795, -7.6499], [-10.8029, -3.5052, -12.0561], [-16.7079, -5.4616, -3.2752], [-6.0339, -4.7938, -1.0934], [-3.5192, -4.7938, -5.4637], [-4.7766, -6.9637, -3.2785], [-15.447, -7.6104, -1.1137], [-17.9683, -7.6178, -5.4676], [-16.714, -5.4486, -9.8342], [-6.0317, -4.7892, -7.6493], [-3.5215, -4.7891, -12.0216], [-4.7766, -6.9642, -9.8355], [-15.4619, -7.6192, -7.6491], [-17.9684, -7.6177, -12.0207], [-4.7766, -1.3155, -3.2785], [-8.4221, -0.657, -1.0937], [-5.9121, -0.6555, -5.4629], [-7.1729, -2.838, -3.2723], [-3.5235, -3.4798, -1.0945], [-6.0298, -3.4799, -5.4626], [-4.7766, -1.3085, -9.8355], [-8.4203, -0.6551, -7.6495], [-5.9129, -0.6552, -12.0203], [-7.1655, -2.828, -9.8336], [-3.521, -3.4815, -7.65], [-6.0322, -3.4815, -12.021], [-14.3358, -9.5661, -3.2756], [-17.9693, -8.925, -1.0946], [-15.4546, -8.918, -5.4628], [-16.7197, -11.1015, -3.2802], [-13.082, -11.7553, -1.0905], [-15.5814, -11.7536, -5.4623], [-14.3286, -9.5826, -9.8334], [-17.9741, -8.9287, -7.6502], [-15.4656, -8.9228, -12.0246], [-16.7186, -11.0998, -9.8343], [-13.0759, -11.75, -7.6484], [-15.5831, -11.755, -12.0192], [-14.3207, -1.322, -3.274], [-3.6412, -0.6554, -1.094], [-1.131, -0.657, -5.4633], [-2.3806, -2.8378, -3.2847], [-13.0535, -3.5186, -1.1313], [-15.5668, -3.486, -5.4767], [-14.3243, -1.3139, -9.839], [-3.6403, -0.6552, -7.6506], [-1.133, -0.6551, -12.0214], [-2.3878, -2.828, -9.8373], [-13.0802, -3.5052, -7.6149], [-15.5777, -3.4795, -12.0211], [-9.5471, -9.5661, -3.2814], [-13.2039, -8.9256, -1.0877], [-10.6793, -8.9257, -5.4691], [-11.9415, -11.1024, -3.2785], [-8.3017, -11.7535, -1.0946], [-10.8011, -11.7554, -5.4665], [-9.5546, -9.5826, -9.8375], [-13.1972, -8.9161, -7.6392], [-10.6857, -8.916, -12.0318], [-11.9416, -11.0963, -9.8354], [-8.2999, -11.7551, -7.6518], [-10.8071, -11.7499, -12.0225], [-19.1064, -9.579, -3.2785], [-8.4283, -8.918, -1.0942], [-5.9135, -8.9251, -5.4625], [-7.1632, -11.1015, -3.2768], [-17.8547, -11.7554, -1.0915], [-20.3581, -11.7555, -5.4655], [-19.1064, -9.5841, -9.8354], [-8.4175, -8.9229, -7.6463], [-5.9091, -8.9286, -12.0207], [-7.1644, -11.0998, -9.8366], [-17.8535, -11.7558, -7.647], [-20.3593, -11.7558, -12.0239], [-15.5252, -6.2088, -5.4655], [-13.1527, -6.1984, -1.0488], [-11.9415, -8.3467, -3.2784], [-15.5159, -6.2067, -12.0252], [-13.1409, -6.2017, -7.6604], [-11.9416, -8.2737, -9.8355], [-10.7304, -6.1986, -5.5082], [-8.3577, -6.2087, -1.0915], [-7.1691, -8.2682, -3.2773], [-10.7422, -6.2016, -12.0103], [-8.3672, -6.2068, -7.6458], [-7.1645, -8.2746, -9.838], [-13.1315, -2.0576, -5.4635], [-10.7513, -2.0576, -1.0937], [-9.5131, -4.1245, -3.2789], [-13.1332, -2.0684, -12.029], [-10.7499, -2.0685, -7.6419], [-9.5534, -4.1339, -9.8393], [-5.9639, -6.2031, -5.4652], [-3.5893, -6.2029, -1.092], [-16.7138, -8.2681, -3.2798], [-5.9676, -6.2041, -12.0181], [-3.5856, -6.2042, -7.6529], [-16.7187, -8.2746, -9.8329], [-8.3619, -2.0697, -5.4649], [-5.9696, -2.0687, -1.0925], [-4.7766, -4.1403, -3.2785], [-8.3607, -2.0672, -12.0173], [-5.971, -2.0681, -7.6509], [-4.7767, -4.1391, -9.8354], [-17.9078, -10.3362, -5.4642], [-15.5302, -10.3449, -1.0915], [-7.166, 0.0003, -3.2784], [-17.9098, -10.3386, -12.0208], [-15.525, -10.3411, -7.6487], [-7.1655, -0.0002, -9.8332], [-3.5835, -2.0687, -5.4646], [-1.1913, -2.0696, -1.0922], [-14.37, -4.1244, -3.278], [-3.5822, -2.068, -12.0201], [-1.1926, -2.0671, -7.6536], [-14.3298, -4.1339, -9.8316], [-13.1311, -10.3352, -5.458], [-10.7519, -10.3351, -1.0989], [-2.3871, 0.0003, -3.2785], [-13.1371, -10.3426, -12.0208], [-10.746, -10.3427, -7.6501], [-2.3878, -0.0002, -9.8377], [-8.3528, -10.3449, -5.4655], [-5.9752, -10.336, -1.0928], [-11.9415, -0.0141, -3.2785], [-8.3581, -10.3411, -12.0223], [-5.9732, -10.3387, -7.6502], [-11.9415, 0.0006, -9.8355]]}}, {"defect": "Ta vacancy", "stoichiometric": {"effective formation energy, eV": {"r²SCAN": 2.0, "PBEsol": 2.1, "RPBE": 1.77}, "log10 of its share of the sites at 400 °C": {"r²SCAN": -14.8, "PBEsol": -15.5, "RPBE": -13.1}}, "0.2 at.% more Si": {"effective formation energy, eV": {"r²SCAN": 0.0, "PBEsol": -0.02, "RPBE": 0.0}, "log10 of its share of the sites at 400 °C": {"r²SCAN": -2.5, "PBEsol": -2.7, "RPBE": -2.5}}, "0.2 at.% more Ta": {"effective formation energy, eV": {"r²SCAN": 4.26, "PBEsol": 4.23, "RPBE": 3.83}, "log10 of its share of the sites at 400 °C": {"r²SCAN": -28.9, "PBEsol": -28.6, "RPBE": -25.6}}, "r²SCAN relaxation volume": -4.4, "in r²SCAN": {"parts": [{"part": "Ta vacancy", "neighbours": {"Si": "4 at 2.45, 4 at 2.63, 2 at 2.79", "Ta": "4 at 3.27"}, "neighbours in the perfect cell": {"Si": "4 at 2.60, 4 at 2.72, 2 at 2.83", "Ta": "4 at 3.24"}, "neighbours' mean Bader charges": {"Si": -0.35, "Ta": 0.91}}]}, "structure": {"elements, in order": "Si108Ta53", "positions": [[-11.9514, -5.4456, -3.2858], [-15.598, -4.8, -1.1026], [-13.107, -4.8099, -5.4639], [-14.4237, -6.8417, -3.3686], [-10.699, -7.6159, -1.0984], [-13.2806, -7.5776, -5.4807], [-11.9419, -5.4445, -9.8417], [-15.5251, -4.9338, -7.5592], [-13.0825, -4.7953, -12.021], [-14.3444, -6.9715, -9.8255], [-10.6967, -7.6146, -7.6483], [-13.2022, -7.609, -12.0165], [-7.1619, -5.4537, -3.2786], [-10.8067, -4.7915, -1.0982], [-8.2963, -4.7932, -5.4644], [-9.5561, -6.9563, -3.2786], [-5.9114, -7.6182, -1.0985], [-8.4219, -7.617, -5.4644], [-7.1652, -5.4478, -9.8366], [-10.8033, -4.7884, -7.645], [-8.2983, -4.7918, -12.0228], [-9.5532, -6.9622, -9.8367], [-5.915, -7.6217, -7.6451], [-8.42, -7.618, -12.0228], [-9.5498, -1.3106, -3.2795], [-13.1942, -0.6554, -1.0918], [-10.6873, -0.6517, -5.4641], [-11.9368, -2.825, -3.2831], [-8.2957, -3.4809, -1.0943], [-10.8236, -3.4912, -5.464], [-9.5509, -1.3072, -9.8341], [-13.1908, -0.6613, -7.6497], [-10.6873, -0.6537, -12.0196], [-11.9415, -2.8264, -9.8299], [-8.2983, -3.4786, -7.6489], [-10.8105, -3.4835, -12.0211], [-16.6244, -5.5685, -3.3688], [-6.0192, -4.7939, -1.0983], [-3.438, -4.8326, -5.4806], [-4.7664, -6.9645, -3.286], [-15.4501, -7.61, -1.1027], [-17.9409, -7.6004, -5.4641], [-16.7039, -5.4385, -9.8254], [-6.0215, -4.7955, -7.6482], [-3.5161, -4.8008, -12.0165], [-4.7765, -6.9655, -9.8417], [-15.523, -7.4764, -7.5595], [-17.9656, -7.6145, -12.021], [-4.7722, -1.3173, -3.2755], [-8.4178, -0.6526, -1.0934], [-5.9057, -0.652, -5.4642], [-7.1502, -2.8352, -3.2843], [-3.5154, -3.4958, -1.0979], [-6.0055, -3.4913, -5.4719], [-4.7768, -1.311, -9.836], [-8.4188, -0.6382, -7.644], [-5.9125, -0.6557, -12.0211], [-7.1626, -2.827, -9.835], [-3.5251, -3.4903, -7.6548], [-6.0292, -3.4823, -12.0247], [-14.3382, -9.5811, -3.2735], [-17.9737, -8.9269, -1.0866], [-15.4571, -8.8345, -5.4477], [-16.7168, -11.0904, -3.2801], [-13.0769, -11.7545, -1.0922], [-15.5793, -11.729, -5.4565], [-14.3387, -9.5698, -9.8303], [-17.9682, -8.9193, -7.6425], [-15.469, -8.9178, -12.0256], [-16.7145, -11.0891, -9.83], [-13.0801, -11.7478, -7.6528], [-15.5838, -11.7535, -12.0176], [-14.331, -1.3197, -3.28], [-3.6412, -0.6553, -1.0922], [-1.1387, -0.6812, -5.4564], [-2.3796, -2.829, -3.2735], [-13.0743, -3.4829, -1.0865], [-15.5904, -3.576, -5.4477], [-14.3337, -1.3209, -9.83], [-3.6381, -0.6625, -7.6526], [-1.1345, -0.6563, -12.0176], [-2.3796, -2.8403, -9.8302], [-13.08, -3.4912, -7.6423], [-15.5791, -3.4921, -12.0255], [-9.5679, -9.5749, -3.2845], [-13.2027, -8.9139, -1.098], [-10.7126, -8.9189, -5.4721], [-11.9457, -11.0928, -3.2756], [-8.3003, -11.7572, -1.0934], [-10.8124, -11.7582, -5.4641], [-9.5557, -9.583, -9.835], [-13.193, -8.92, -7.6548], [-10.689, -8.9274, -12.0247], [-11.9415, -11.0991, -9.8361], [-8.2994, -11.7721, -7.644], [-10.8058, -11.7541, -12.021], [-19.111, -9.585, -3.2833], [-8.4225, -8.9289, -1.0944], [-5.8946, -8.9189, -5.4642], [-7.1682, -11.0994, -3.2795], [-17.8536, -11.7544, -1.0918], [-20.3606, -11.7585, -5.464], [-19.1069, -9.5836, -9.8301], [-8.4199, -8.9317, -7.6489], [-5.9078, -8.9263, -12.0212], [-7.1676, -11.1029, -9.834], [-17.8573, -11.749, -7.6498], [-20.3608, -11.756, -12.0195], [-13.1364, -6.2077, -1.0972], [-11.9596, -8.2522, -3.2921], [-15.5241, -6.2049, -12.021], [-13.1214, -6.1982, -7.6788], [-11.9421, -8.2733, -9.8414], [-10.7412, -6.2003, -5.4597], [-8.3591, -6.2049, -1.0933], [-7.1715, -8.275, -3.2812], [-10.7475, -6.2043, -12.0224], [-8.3591, -6.2051, -7.6483], [-7.1686, -8.2741, -9.8364], [-13.1285, -2.0654, -5.4686], [-10.7449, -2.0655, -1.0919], [-9.5465, -4.135, -3.2811], [-13.1352, -2.0685, -12.0197], [-10.7426, -2.0635, -7.6473], [-9.5498, -4.1359, -9.8364], [-5.9768, -6.2097, -5.4597], [-3.5817, -6.2022, -1.0973], [-16.7313, -8.2823, -3.2496], [-5.9708, -6.2055, -12.0224], [-3.5969, -6.212, -7.6787], [-16.7156, -8.274, -9.8308], [-8.3548, -2.066, -5.4641], [-5.9656, -2.0729, -1.0939], [-4.7585, -4.1576, -3.2918], [-8.3593, -2.0683, -12.0212], [-5.9703, -2.0647, -7.6498], [-4.7763, -4.1367, -9.8415], [-17.9194, -10.3447, -5.4687], [-15.5238, -10.3411, -1.0868], [-7.1613, -0.0015, -3.2785], [-17.9129, -10.3413, -12.0198], [-15.5331, -10.3156, -7.6363], [-7.1665, 0.0068, -9.8344], [-3.5716, -2.0871, -5.464], [-1.1943, -2.0687, -1.0867], [-14.3166, -4.1279, -3.2493], [-3.5816, -2.0698, -12.021], [-1.1851, -2.0946, -7.6362], [-14.3327, -4.1359, -9.8309], [-13.1463, -10.3233, -5.4642], [-10.7525, -10.3369, -1.094], [-2.3917, 0.0014, -3.2785], [-13.1366, -10.34, -12.0211], [-10.7479, -10.3456, -7.6498], [-2.3869, -0.0068, -9.8343], [-8.3633, -10.3442, -5.4642], [-5.9732, -10.3443, -1.092], [-11.9414, 0.0, -3.2801], [-8.3589, -10.3414, -12.0212], [-5.9756, -10.3467, -7.6473], [-11.9417, 0.0, -9.835]]}}, {"defect": "Si on Ta's site", "stoichiometric": {"effective formation energy, eV": {"r²SCAN": 3.4, "PBEsol": 3.24, "RPBE": 3.06}, "log10 of its share of the sites at 400 °C": {"r²SCAN": -23.7, "PBEsol": -22.5, "RPBE": -21.2}}, "0.2 at.% more Si": {"effective formation energy, eV": {"r²SCAN": 0.4, "PBEsol": 0.06, "RPBE": 0.4}, "log10 of its share of the sites at 400 °C": {"r²SCAN": -5.3, "PBEsol": -3.2, "RPBE": -5.3}}, "0.2 at.% more Ta": {"effective formation energy, eV": {"r²SCAN": 6.79, "PBEsol": 6.44, "RPBE": 6.14}, "log10 of its share of the sites at 400 °C": {"r²SCAN": -44.7, "PBEsol": -42.1, "RPBE": -39.9}}, "r²SCAN relaxation volume": 1.2, "in r²SCAN": {"parts": [{"part": "Si on Ta's site", "neighbours": {"Si": "1 at 2.38, 2 at 2.50, 2 at 2.53, 2 at 2.78", "Ta": "2 at 2.79"}, "Bader charge": -0.11, "Bader volume": 14.2}], "other atoms far off any site, with that distance": [["Si", 0.71]]}, "structure": {"elements, in order": "Si109Ta53", "positions": [[-11.9023, -5.4628, -3.2591], [-15.5911, -4.8003, -1.1112], [-12.8469, -4.6592, -5.4641], [-14.3993, -6.9605, -3.2865], [-10.6922, -7.6179, -1.0873], [-13.1199, -7.6432, -5.4825], [-11.9525, -5.4485, -9.8254], [-15.6158, -4.853, -7.6416], [-13.0811, -4.7946, -12.021], [-14.3409, -6.9654, -9.817], [-10.6885, -7.616, -7.646], [-13.2011, -7.6117, -12.0143], [-7.1577, -5.456, -3.2736], [-10.7992, -4.7907, -1.0871], [-8.2837, -4.7911, -5.4624], [-9.548, -6.9664, -3.2716], [-5.919, -7.6225, -1.0928], [-8.4043, -7.6157, -5.465], [-7.1679, -5.4481, -9.8381], [-10.8003, -4.7728, -7.6489], [-8.301, -4.7915, -12.0211], [-9.5583, -6.9597, -9.8336], [-5.92, -7.6229, -7.6479], [-8.4256, -7.6197, -12.0202], [-9.5423, -1.3096, -3.2745], [-13.1947, -0.6613, -1.0947], [-10.6794, -0.6417, -5.4659], [-11.9219, -2.8304, -3.2794], [-8.292, -3.4815, -1.0891], [-10.7125, -3.4271, -5.4642], [-9.5492, -1.3037, -9.8392], [-13.1954, -0.6488, -7.6567], [-10.6883, -0.6565, -12.0211], [-11.9366, -2.8204, -9.8412], [-8.2935, -3.4724, -7.6539], [-10.8117, -3.4845, -12.0211], [-16.6769, -5.5898, -3.3337], [-6.0212, -4.7955, -1.0969], [-3.5034, -4.853, -5.4919], [-4.7814, -6.9779, -3.2758], [-15.4769, -7.6289, -1.0672], [-17.9677, -7.616, -5.4641], [-16.7334, -5.4522, -9.861], [-6.0287, -4.7938, -7.6538], [-3.5219, -4.7962, -12.0242], [-4.7896, -6.9693, -9.8462], [-15.5676, -7.5114, -7.5946], [-17.9762, -7.6208, -12.0211], [-4.7711, -1.3223, -3.2783], [-8.416, -0.6561, -1.0909], [-5.9089, -0.6537, -5.4642], [-7.1482, -2.8358, -3.2797], [-3.5187, -3.4981, -1.0994], [-6.0062, -3.491, -5.4711], [-4.7791, -1.3079, -9.8393], [-8.4182, -0.636, -7.6486], [-5.9166, -0.6582, -12.0211], [-7.1644, -2.8238, -9.8374], [-3.5407, -3.4819, -7.6619], [-6.0348, -3.4819, -12.0257], [-14.3391, -9.5989, -3.2664], [-17.9837, -8.9367, -1.082], [-15.5079, -8.881, -5.4365], [-16.7192, -11.0976, -3.2744], [-13.0755, -11.7583, -1.089], [-15.5796, -11.7294, -5.4571], [-14.3419, -9.5717, -9.8289], [-17.9868, -8.9252, -7.6524], [-15.4678, -8.9255, -12.0179], [-16.7168, -11.0901, -9.8313], [-13.0839, -11.744, -7.6501], [-15.586, -11.7587, -12.0165], [-14.3282, -1.3118, -3.2824], [-3.6366, -0.6579, -1.0954], [-1.1223, -0.6548, -5.4668], [-2.373, -2.8574, -3.2711], [-13.0832, -3.4903, -1.1027], [-15.5672, -3.4035, -5.4457], [-14.3316, -1.3139, -9.841], [-3.6402, -0.6583, -7.6501], [-1.1373, -0.6597, -12.0235], [-2.3876, -2.8362, -9.842], [-13.0702, -3.4395, -7.6691], [-15.5807, -3.4901, -12.0279], [-9.5581, -9.5834, -3.2762], [-13.2032, -8.9231, -1.0863], [-10.6816, -8.9177, -5.4616], [-11.9435, -11.0967, -3.2781], [-8.3041, -11.7598, -1.094], [-10.8095, -11.7563, -5.4641], [-9.5596, -9.585, -9.8343], [-13.2143, -8.8996, -7.6571], [-10.6933, -8.9285, -12.0187], [-11.9412, -11.0938, -9.8329], [-8.3018, -11.759, -7.6522], [-10.807, -11.755, -12.0211], [-19.1149, -9.5888, -3.2804], [-8.4217, -8.9308, -1.0886], [-5.8986, -8.9211, -5.4642], [-7.1688, -11.1018, -3.2771], [-17.8554, -11.757, -1.0902], [-20.3508, -11.7437, -5.4632], [-19.114, -9.5881, -9.8354], [-8.4222, -8.9307, -7.6512], [-5.9141, -8.9302, -12.0211], [-7.1685, -11.1012, -9.8397], [-17.8571, -11.7441, -7.6547], [-20.3649, -11.7602, -12.022], [-14.9093, -5.85, -5.4643], [-13.1377, -6.2094, -1.0996], [-11.9517, -8.2678, -3.272], [-15.522, -6.2039, -12.0211], [-13.1629, -6.1613, -7.6117], [-11.9475, -8.2729, -9.8305], [-10.7065, -6.1885, -5.465], [-8.3581, -6.206, -1.0904], [-7.1711, -8.2826, -3.277], [-10.7529, -6.2038, -12.0176], [-8.3611, -6.2017, -7.6491], [-7.173, -8.275, -9.8363], [-13.101, -2.0409, -5.4633], [-10.7494, -2.0688, -1.0927], [-9.5355, -4.1365, -3.2705], [-13.1373, -2.0738, -12.0245], [-10.7382, -2.053, -7.6578], [-9.5545, -4.1382, -9.8356], [-5.9799, -6.2115, -5.462], [-3.5907, -6.209, -1.089], [-16.7375, -8.2907, -3.2339], [-5.9753, -6.2066, -12.0238], [-3.6069, -6.2131, -7.6943], [-16.7256, -8.2785, -9.8393], [-8.3356, -2.0548, -5.4642], [-5.9625, -2.0734, -1.0944], [-4.7565, -4.1642, -3.2932], [-8.3611, -2.0696, -12.0211], [-5.9711, -2.062, -7.651], [-4.7823, -4.132, -9.8472], [-17.9225, -10.3464, -5.4663], [-15.5229, -10.349, -1.0811], [-7.1596, -0.0036, -3.2773], [-17.9159, -10.3449, -12.0184], [-15.5377, -10.3106, -7.6351], [-7.1651, 0.0097, -9.8339], [-3.5693, -2.0976, -5.4629], [-1.1968, -2.0738, -1.0978], [-14.3057, -4.1821, -3.3165], [-3.5854, -2.0712, -12.0263], [-1.1944, -2.0798, -7.6564], [-14.3345, -4.1361, -9.8286], [-13.1545, -10.3156, -5.4653], [-10.7531, -10.3394, -1.094], [-2.3877, -0.0083, -3.2839], [-13.1396, -10.3428, -12.0159], [-10.7542, -10.337, -7.6444], [-2.3891, -0.0061, -9.8343], [-8.3607, -10.3426, -5.4641], [-5.9763, -10.3479, -1.092], [-11.9398, -0.0035, -3.2792], [-8.3637, -10.3444, -12.0211], [-5.9817, -10.3423, -7.6513], [-11.9418, 0.0014, -9.838]]}}, {"defect": "Ta on Si's site", "stoichiometric": {"effective formation energy, eV": {"r²SCAN": 3.39, "PBEsol": 3.2, "RPBE": 3.08}, "log10 of its share of the sites at 400 °C": {"r²SCAN": -23.7, "PBEsol": -22.3, "RPBE": -21.5}}, "0.2 at.% more Si": {"effective formation energy, eV": {"r²SCAN": 6.39, "PBEsol": 6.38, "RPBE": 5.74}, "log10 of its share of the sites at 400 °C": {"r²SCAN": -42.2, "PBEsol": -41.6, "RPBE": -37.3}}, "0.2 at.% more Ta": {"effective formation energy, eV": {"r²SCAN": 0.0, "PBEsol": 0.0, "RPBE": 0.0}, "log10 of its share of the sites at 400 °C": {"r²SCAN": -2.7, "PBEsol": -2.7, "RPBE": -2.7}}, "r²SCAN relaxation volume": 8.7, "in r²SCAN": {"parts": [{"part": "Ta on Si's site", "neighbours": {"Si": "2 at 2.64, 2 at 2.73, 1 at 2.77, 2 at 3.18, 2 at 3.22", "Ta": "2 at 2.69, 1 at 2.75, 2 at 2.83"}, "Bader charge": 0.66, "Bader volume": 14.5}]}, "structure": {"elements, in order": "Si107Ta55", "positions": [[-15.5817, -4.7941, -1.0849], [-13.101, -4.7795, -5.5109], [-14.3117, -6.9487, -3.2531], [-10.7208, -7.5699, -1.0979], [-13.1623, -7.5697, -5.4591], [-11.9414, -5.4357, -9.8354], [-15.5877, -4.7988, -7.6562], [-13.0643, -4.7647, -11.9863], [-14.3331, -6.9644, -9.8328], [-10.6807, -7.6374, -7.6909], [-13.2022, -7.6375, -11.98], [-7.1625, -5.4512, -3.2794], [-10.7823, -4.7796, -1.0465], [-8.3014, -4.7942, -5.4721], [-9.5716, -6.9486, -3.3038], [-5.9124, -7.6181, -1.0922], [-8.4079, -7.6239, -5.4755], [-7.1609, -5.4475, -9.8382], [-10.8187, -4.7647, -7.6846], [-8.2955, -4.799, -12.0147], [-9.5499, -6.9645, -9.8382], [-5.9107, -7.6173, -7.6529], [-8.4234, -7.622, -12.0229], [-9.553, -1.3056, -3.2749], [-13.1983, -0.6492, -1.0933], [-10.6847, -0.6492, -5.4637], [-11.9416, -2.8266, -3.2784], [-8.2916, -3.4836, -1.0687], [-10.814, -3.5044, -5.4468], [-9.5554, -1.3076, -9.8293], [-13.1948, -0.6477, -7.6544], [-10.6883, -0.6477, -12.0165], [-11.9414, -2.8097, -9.8355], [-8.2978, -3.4799, -7.6507], [-10.8114, -3.4734, -12.0134], [-16.7205, -5.4512, -3.2776], [-6.0255, -4.7926, -1.0927], [-3.5278, -4.7925, -5.4643], [-4.7765, -6.9587, -3.2785], [-15.4751, -7.6241, -1.0814], [-17.9706, -7.6181, -5.4647], [-16.7221, -5.4475, -9.8327], [-6.0323, -4.7942, -7.6514], [-3.5208, -4.7942, -12.0195], [-4.7766, -6.9621, -9.8354], [-15.4597, -7.6219, -7.648], [-17.9723, -7.6173, -12.0179], [-4.7766, -1.3117, -3.2785], [-8.4162, -0.655, -1.0892], [-5.916, -0.6567, -5.4636], [-7.1657, -2.8281, -3.2751], [-3.5221, -3.4816, -1.0908], [-6.031, -3.4816, -5.4662], [-4.7765, -1.3111, -9.8354], [-8.4184, -0.6576, -7.6473], [-5.9118, -0.6596, -12.0195], [-7.1627, -2.8278, -9.8334], [-3.5252, -3.483, -7.6502], [-6.028, -3.4831, -12.0206], [-14.3421, -9.584, -3.2757], [-17.9748, -8.9287, -1.0918], [-15.4652, -8.9265, -5.4643], [-16.7183, -11.0969, -3.2782], [-13.0781, -11.7543, -1.0887], [-15.58, -11.7544, -5.4616], [-14.3291, -9.5879, -9.8263], [-17.974, -8.9295, -7.6486], [-15.4689, -8.9343, -12.008], [-16.7174, -11.0994, -9.8313], [-13.0756, -11.754, -7.6492], [-15.5805, -11.7535, -12.0155], [-14.33, -1.3056, -3.2821], [-3.6372, -0.6568, -1.0934], [-1.1371, -0.6549, -5.4678], [-2.3874, -2.8281, -3.282], [-13.0691, -3.5046, -1.11], [-15.5915, -3.4835, -5.4883], [-14.3276, -1.3075, -9.8416], [-3.6413, -0.6596, -7.6513], [-1.1348, -0.6577, -12.0236], [-2.3905, -2.8279, -9.8374], [-13.0715, -3.4731, -7.6576], [-15.5852, -3.4798, -12.0202], [-9.5409, -9.5839, -3.2813], [-13.2096, -8.9307, -1.0679], [-10.6735, -8.9305, -5.4891], [-11.9416, -11.1023, -3.2785], [-8.3031, -11.7545, -1.0954], [-10.8049, -11.7542, -5.4683], [-9.5539, -9.5879, -9.8445], [-13.1945, -8.9269, -7.6455], [-10.6885, -8.927, -12.0254], [-11.9415, -11.1033, -9.8354], [-8.3024, -11.7535, -7.6553], [-10.8074, -11.754, -12.0217], [-19.1064, -9.5778, -3.2785], [-8.4179, -8.9266, -1.0927], [-5.9084, -8.9286, -5.4652], [-7.1647, -11.0969, -3.2787], [-17.8554, -11.7492, -1.091], [-20.3575, -11.7492, -5.4659], [-19.1065, -9.5834, -9.8354], [-8.4141, -8.9342, -7.6628], [-5.909, -8.9296, -12.0222], [-7.1657, -11.0994, -9.8396], [-17.8517, -11.7508, -7.6475], [-20.3612, -11.7508, -12.0233], [-15.5383, -6.2113, -5.4689], [-13.182, -6.2127, -0.9732], [-11.9415, -8.3483, -3.2785], [-15.5257, -6.2076, -12.0079], [-13.1354, -6.2083, -7.6757], [-11.9415, -8.2849, -9.8354], [-10.7011, -6.2127, -5.5838], [-8.3448, -6.2113, -1.0881], [-7.1675, -8.2668, -3.2799], [-10.7477, -6.2084, -11.9953], [-8.3573, -6.2076, -7.663], [-7.1611, -8.2761, -9.8421], [-13.1291, -2.0542, -5.4732], [-10.7539, -2.0543, -1.0837], [-9.5266, -4.1222, -3.2455], [-13.1314, -2.0585, -12.0241], [-10.7516, -2.0584, -7.6468], [-9.5488, -4.1265, -9.8413], [-5.9684, -6.2052, -5.4654], [-3.5848, -6.2052, -1.0916], [-16.7155, -8.2669, -3.277], [-5.9722, -6.2068, -12.023], [-3.581, -6.2068, -7.6479], [-16.7219, -8.2761, -9.8288], [-8.3616, -2.0699, -5.4627], [-5.9664, -2.0684, -1.0916], [-4.7766, -4.133, -3.2785], [-8.3606, -2.0689, -12.0145], [-5.9702, -2.0692, -7.6507], [-4.7766, -4.1353, -9.8355], [-17.9095, -10.3369, -5.4607], [-15.5304, -10.3439, -1.0894], [-7.1652, 0.0043, -3.2763], [-17.9077, -10.3388, -12.0176], [-15.5213, -10.3452, -7.6464], [-7.1653, -0.0033, -9.8323], [-3.5869, -2.0683, -5.4654], [-1.1916, -2.0699, -1.0943], [-14.3565, -4.1222, -3.3115], [-3.5829, -2.0693, -12.0202], [-1.1926, -2.0689, -7.6564], [-14.3341, -4.1265, -9.8295], [-13.1423, -10.3408, -5.4656], [-10.7408, -10.3409, -1.0914], [-2.388, 0.0043, -3.2807], [-13.1373, -10.3492, -12.0143], [-10.7458, -10.3491, -7.6566], [-2.3878, -0.0033, -9.8386], [-8.3527, -10.3438, -5.4675], [-5.9735, -10.3369, -1.0962], [-11.9415, -0.0025, -3.2785], [-8.3618, -10.3452, -12.0245], [-5.9753, -10.3388, -7.6532], [-11.9415, 0.0051, -9.8354], [-11.9418, -5.5963, -3.2787]]}}, {"defect": "Si interstitial", "stoichiometric": {"effective formation energy, eV": {"r²SCAN": 4.09, "PBEsol": 4.23, "RPBE": 4.02}, "log10 of its share of the sites at 400 °C": {"r²SCAN": -29.1, "PBEsol": -30.1, "RPBE": -28.6}}, "0.2 at.% more Si": {"effective formation energy, eV": {"r²SCAN": 3.09, "PBEsol": 3.17, "RPBE": 3.14}, "log10 of its share of the sites at 400 °C": {"r²SCAN": -23.0, "PBEsol": -23.7, "RPBE": -23.3}}, "0.2 at.% more Ta": {"effective formation energy, eV": {"r²SCAN": 5.22, "PBEsol": 5.3, "RPBE": 5.05}, "log10 of its share of the sites at 400 °C": {"r²SCAN": -36.1, "PBEsol": -36.7, "RPBE": -34.9}}, "r²SCAN relaxation volume": 17.8, "in r²SCAN": {"parts": [{"part": "Si interstitial", "neighbours": {"Si": "4 at 2.22", "Ta": "4 at 2.65"}}]}, "structure": {"elements, in order": "Si109Ta54", "positions": [[-11.9356, -5.4419, -3.2724], [-15.5854, -4.7743, -1.1036], [-13.063, -4.7796, -5.4588], [-14.3368, -6.9562, -3.2494], [-10.6805, -7.6156, -1.0985], [-13.2133, -7.5627, -5.3963], [-11.8671, -5.3932, -9.8153], [-15.579, -4.7978, -7.6445], [-13.0511, -4.7514, -12.0523], [-14.0342, -6.5611, -10.1274], [-10.6041, -7.5809, -7.6697], [-13.156, -7.6624, -12.0885], [-7.1654, -5.4458, -3.2764], [-10.8022, -4.7865, -1.0956], [-8.2963, -4.7885, -5.4623], [-9.5461, -6.962, -3.2755], [-5.9141, -7.6206, -1.0918], [-8.4059, -7.6097, -5.4603], [-7.1576, -5.4452, -9.839], [-10.7844, -4.7802, -7.6314], [-8.2952, -4.7906, -12.0232], [-9.5324, -6.9497, -9.8537], [-5.9369, -7.6135, -7.6479], [-8.4108, -7.6159, -12.0266], [-9.5566, -1.3117, -3.2796], [-13.1957, -0.6539, -1.0951], [-10.6938, -0.6609, -5.4587], [-11.9379, -2.8252, -3.2795], [-8.2988, -3.4827, -1.0952], [-10.8007, -3.4759, -5.4587], [-9.5618, -1.3346, -9.8375], [-13.2007, -0.6609, -7.6462], [-10.7017, -0.6617, -12.0249], [-11.9332, -2.8021, -9.8374], [-8.2944, -3.476, -7.6463], [-10.7933, -3.4751, -12.0249], [-16.7322, -5.4363, -3.2675], [-6.0315, -4.7912, -1.0924], [-3.521, -4.7817, -5.4586], [-4.7885, -6.953, -3.265], [-15.4669, -7.6087, -1.1216], [-18.0193, -7.6199, -5.4326], [-16.7155, -5.4538, -9.8407], [-6.0306, -4.7859, -7.6479], [-3.5315, -4.7871, -12.0206], [-4.7793, -6.9645, -9.8445], [-14.3307, -8.2722, -8.7413], [-17.9887, -7.6236, -12.0263], [-4.775, -1.3146, -3.2788], [-8.4157, -0.6705, -1.1064], [-5.9112, -0.6646, -5.4649], [-7.165, -2.8281, -3.2791], [-3.5261, -3.4782, -1.0928], [-6.0281, -3.4806, -5.462], [-4.7718, -1.3159, -9.8359], [-8.4208, -0.6567, -7.641], [-5.9016, -0.6588, -12.0269], [-7.1601, -2.8295, -9.8376], [-3.5257, -3.4742, -7.6495], [-6.0286, -3.4804, -12.0234], [-14.3223, -9.5905, -3.2494], [-17.9789, -8.931, -1.0988], [-15.4456, -8.9849, -5.3962], [-16.7238, -11.1048, -3.2726], [-13.0742, -11.7725, -1.1039], [-15.5962, -11.767, -5.4592], [-14.6243, -9.9848, -10.1263], [-18.0562, -8.9666, -7.6699], [-15.5035, -8.885, -12.0882], [-16.7924, -11.1535, -9.8156], [-13.0813, -11.7482, -7.6447], [-15.6089, -11.7951, -12.0526], [-14.3295, -1.3087, -3.2789], [-3.6387, -0.6584, -1.0926], [-1.1365, -0.6562, -5.4618], [-2.3895, -2.8221, -3.2787], [-13.0788, -3.4662, -1.1061], [-15.5832, -3.472, -5.4647], [-14.3349, -1.3072, -9.8374], [-3.6397, -0.6624, -7.6494], [-1.1366, -0.6562, -12.0233], [-2.3936, -2.8205, -9.8359], [-13.0739, -3.4799, -7.6409], [-15.5934, -3.4779, -12.0267], [-9.541, -9.5938, -3.2648], [-13.1928, -8.9381, -1.1216], [-10.6401, -8.9267, -5.4324], [-11.927, -11.1103, -3.2673], [-8.2979, -11.7555, -1.0923], [-10.8084, -11.7655, -5.4582], [-9.551, -9.5825, -9.8442], [-12.6989, -8.8729, -7.3577], [-10.6713, -8.9233, -12.0259], [-11.9449, -11.092, -9.8405], [-8.2996, -11.7608, -7.6478], [-10.7988, -11.7597, -12.0203], [-19.1131, -9.5849, -3.2757], [-8.4154, -8.9261, -1.0918], [-5.9236, -8.9372, -5.4604], [-7.1641, -11.101, -3.2762], [-17.8572, -11.7603, -1.0958], [-20.3632, -11.7583, -5.4621], [-19.1279, -9.5974, -9.8539], [-8.3932, -8.9334, -7.6477], [-5.9194, -8.9307, -12.0265], [-7.1724, -11.1017, -9.8391], [-17.8751, -11.7664, -7.6316], [-20.3645, -11.756, -12.023], [-15.9622, -7.6741, -7.3565], [-13.1339, -6.1976, -1.0925], [-11.9339, -8.2755, -3.2782], [-15.5548, -6.2009, -12.0676], [-13.1077, -6.2042, -7.6256], [-11.9274, -8.2497, -9.8589], [-10.7393, -6.2005, -5.4561], [-8.3599, -6.2033, -1.091], [-7.1647, -8.2734, -3.2749], [-10.7395, -6.2005, -12.0289], [-8.3434, -6.1999, -7.6494], [-7.1652, -8.2734, -9.8391], [-13.1349, -2.0684, -5.4604], [-10.7473, -2.0684, -1.0965], [-9.5521, -4.1385, -3.2804], [-13.1328, -2.065, -12.0254], [-10.7474, -2.0683, -7.6462], [-9.5408, -4.1256, -9.8358], [-5.9749, -6.206, -5.46], [-3.5824, -6.2043, -1.089], [-16.7252, -8.2712, -3.2785], [-5.9711, -6.2056, -12.0248], [-3.6347, -6.1823, -7.6452], [-16.733, -8.2969, -9.8591], [-8.3595, -2.0683, -5.4606], [-5.9693, -2.0726, -1.0957], [-4.7794, -4.1334, -3.2759], [-8.3622, -2.0716, -12.0256], [-5.9647, -2.0701, -7.6464], [-4.7753, -4.1302, -9.839], [-17.92, -10.3465, -5.4561], [-15.5258, -10.3491, -1.0928], [-7.1641, -0.0005, -3.2824], [-17.9203, -10.3463, -12.0291], [-15.552, -10.3424, -7.626], [-7.1713, -0.0561, -9.8404], [-3.5823, -2.0685, -5.4652], [-1.1954, -2.0641, -1.0955], [-14.3302, -4.1363, -3.2822], [-3.5825, -2.0684, -12.0202], [-1.2007, -2.0664, -7.6463], [-14.3238, -4.0804, -9.8402], [-13.1463, -10.3702, -5.4173], [-10.7471, -10.3424, -1.0888], [-2.3851, -0.0034, -3.2756], [-13.1057, -10.3464, -12.0678], [-10.6957, -10.3645, -7.6447], [-2.3901, -0.0063, -9.8389], [-8.3546, -10.3408, -5.4597], [-5.9696, -10.3434, -1.091], [-11.9423, 0.0017, -3.2804], [-8.359, -10.341, -12.0247], [-5.9867, -10.3472, -7.6495], [-11.9541, -0.0112, -9.8357], [-15.512, -6.1763, -5.4174]]}}, {"defect": "Ta interstitial", "stoichiometric": {"effective formation energy, eV": {"r²SCAN": 6.93, "PBEsol": 6.84, "RPBE": 6.61}, "log10 of its share of the sites at 400 °C": {"r²SCAN": -48.7, "PBEsol": -48.0, "RPBE": -46.3}}, "0.2 at.% more Si": {"effective formation energy, eV": {"r²SCAN": 8.93, "PBEsol": 8.96, "RPBE": 8.38}, "log10 of its share of the sites at 400 °C": {"r²SCAN": -61.0, "PBEsol": -60.9, "RPBE": -56.9}}, "0.2 at.% more Ta": {"effective formation energy, eV": {"r²SCAN": 4.67, "PBEsol": 4.71, "RPBE": 4.55}, "log10 of its share of the sites at 400 °C": {"r²SCAN": -34.7, "PBEsol": -34.9, "RPBE": -33.8}}, "r²SCAN relaxation volume": 23.8, "in r²SCAN": {"parts": [{"part": "Ta interstitial", "neighbours": {"Si": "2 at 2.37, 4 at 2.71", "Ta": "2 at 2.59"}, "Bader charge": 0.44, "Bader volume": 14.8}], "dumbbell": "Ta and Si share Si's site, 2.37 Å apart along about ⟨1-22⟩.", "other atoms far off any site, with that distance": [["Si", 1.16], ["Si", 1.16]]}, "structure": {"elements, in order": "Si108Ta55", "positions": [[-15.6272, -4.7969, -1.0541], [-13.9609, -4.3562, -6.0827], [-14.3558, -6.9516, -3.2523], [-10.6539, -7.7127, -0.9766], [-13.1728, -7.635, -5.4905], [-11.9445, -5.4369, -9.8364], [-15.6827, -4.8097, -7.7666], [-13.066, -4.7896, -12.0201], [-14.3243, -6.9517, -9.8342], [-10.6705, -7.6584, -7.6883], [-13.1878, -7.608, -12.0224], [-7.1506, -5.4446, -3.2698], [-10.7512, -4.6421, -0.8948], [-8.2675, -4.794, -5.4696], [-9.3063, -7.1517, -3.4095], [-5.9101, -7.6212, -1.0824], [-8.2723, -7.6955, -5.5443], [-7.1586, -5.4515, -9.8386], [-10.7874, -4.8155, -7.6573], [-8.2905, -4.7975, -12.0123], [-9.5371, -6.9723, -9.8385], [-5.898, -7.631, -7.6577], [-8.4082, -7.6272, -12.0204], [-9.5596, -1.3089, -3.2798], [-13.1964, -0.647, -1.0858], [-10.6838, -0.6596, -5.4628], [-11.9943, -2.8423, -3.2491], [-8.291, -3.4829, -1.0929], [-10.7942, -3.5348, -5.4933], [-9.5386, -1.2936, -9.8326], [-13.2005, -0.648, -7.6497], [-10.6807, -0.6345, -12.024], [-11.8935, -2.7749, -9.8926], [-8.2918, -3.4783, -7.6568], [-10.7861, -3.4148, -11.9641], [-16.7641, -5.4217, -3.254], [-6.046, -4.7974, -1.0863], [-3.6015, -4.81, -5.4659], [-4.7785, -6.9714, -3.2692], [-15.4711, -7.6084, -1.0819], [-17.961, -7.6186, -5.4648], [-16.7519, -5.4708, -9.8809], [-6.037, -4.7918, -7.6514], [-3.54, -4.789, -12.0214], [-4.7776, -6.9682, -9.8357], [-15.4472, -7.6153, -7.6498], [-17.97, -7.6237, -12.0187], [-4.8128, -1.2846, -3.2735], [-8.4231, -0.6482, -1.0903], [-5.9475, -0.6382, -5.4676], [-7.1788, -2.8175, -3.2771], [-3.5718, -3.4826, -1.0624], [-6.0402, -3.4749, -5.4649], [-4.7856, -1.3046, -9.8346], [-8.4099, -0.6486, -7.6463], [-5.9183, -0.649, -12.0191], [-7.1674, -2.8221, -9.8348], [-3.5551, -3.4687, -7.6572], [-6.0364, -3.4801, -12.0172], [-14.3266, -9.5737, -3.2842], [-17.9648, -8.9269, -1.0907], [-15.458, -8.9204, -5.4584], [-16.7156, -11.0953, -3.2776], [-13.0861, -11.7471, -1.086], [-15.581, -11.7501, -5.465], [-14.3248, -9.573, -9.8386], [-17.9601, -8.9329, -7.6566], [-15.4577, -8.919, -12.0178], [-16.7135, -11.0876, -9.8329], [-13.0781, -11.7479, -7.6518], [-15.5751, -11.745, -12.0235], [-14.3482, -1.2835, -3.273], [-3.6596, -0.6502, -1.0848], [-1.14, -0.6413, -5.4727], [-2.5288, -2.7381, -3.1979], [-13.1064, -3.477, -1.0851], [-15.8713, -3.3615, -5.3321], [-14.3391, -1.3052, -9.8442], [-3.6449, -0.6554, -7.6601], [-1.1416, -0.6522, -12.0179], [-2.4009, -2.8218, -9.8359], [-12.9736, -3.3581, -7.8483], [-15.5993, -3.4724, -12.0178], [-9.5301, -9.6604, -3.2768], [-13.2014, -8.9124, -1.0928], [-10.6432, -8.9553, -5.4886], [-11.9475, -11.0905, -3.2777], [-8.2964, -11.761, -1.0912], [-10.8132, -11.7604, -5.4733], [-9.5421, -9.5969, -9.8351], [-13.1832, -8.9291, -7.6607], [-10.6915, -8.9696, -11.9758], [-11.9468, -11.1009, -9.8378], [-8.2965, -11.7712, -7.6562], [-10.8106, -11.7584, -12.0207], [-19.074, -9.6063, -3.275], [-8.3915, -8.9499, -1.0853], [-5.8713, -8.9467, -5.4691], [-7.1544, -11.1049, -3.2777], [-17.8517, -11.7444, -1.0963], [-20.3455, -11.7622, -5.4655], [-19.0974, -9.5866, -9.8373], [-8.395, -8.9709, -7.6801], [-5.9017, -8.9337, -12.0218], [-7.1604, -11.1043, -9.8392], [-17.8444, -11.7551, -7.6524], [-20.355, -11.7551, -12.0217], [-11.1248, -5.9942, -2.6617], [-15.5809, -6.1939, -5.4582], [-13.1291, -6.1721, -1.0935], [-11.9039, -8.3167, -3.2846], [-15.5147, -6.203, -12.023], [-13.1103, -6.1826, -7.6489], [-11.9442, -8.2643, -9.8334], [-10.5165, -6.2951, -5.5393], [-8.3701, -6.2199, -1.0912], [-7.1097, -8.3354, -3.2663], [-10.7294, -6.2092, -11.9837], [-8.3499, -6.2146, -7.6628], [-7.1533, -8.2877, -9.844], [-13.1396, -2.0685, -5.4645], [-10.7536, -2.0611, -1.0953], [-9.552, -4.1406, -3.2782], [-13.1402, -2.0614, -12.0276], [-10.7378, -2.0696, -7.6473], [-9.5447, -4.1371, -9.8288], [-5.9525, -6.2099, -5.4669], [-3.6019, -6.2064, -1.082], [-16.7042, -8.2618, -3.2727], [-5.9725, -6.2077, -12.0211], [-3.5824, -6.2024, -7.6534], [-16.7105, -8.2663, -9.8333], [-8.3722, -2.0746, -5.4668], [-5.9834, -2.0626, -1.0871], [-4.8122, -4.1304, -3.2653], [-8.3567, -2.0622, -12.0201], [-5.9814, -2.0617, -7.6489], [-4.7859, -4.1406, -9.8383], [-17.8972, -10.3429, -5.4693], [-15.5214, -10.3307, -1.0956], [-7.1739, 0.0125, -3.2732], [-17.9043, -10.3377, -12.0207], [-15.5157, -10.3337, -7.647], [-7.1652, 0.009, -9.8358], [-3.664, -2.0513, -5.4763], [-1.2072, -2.0654, -1.0798], [-14.5236, -3.982, -3.2031], [-3.6005, -2.0656, -12.0124], [-1.2011, -2.0854, -7.6508], [-14.3422, -4.1232, -9.8727], [-13.1331, -10.3237, -5.4699], [-10.7453, -10.3405, -1.0892], [-2.402, 0.0136, -3.2757], [-13.1333, -10.3317, -12.0231], [-10.7387, -10.359, -7.6605], [-2.3895, -0.003, -9.8352], [-8.3361, -10.3691, -5.4772], [-5.9597, -10.3478, -1.0936], [-11.9407, -0.0146, -3.2758], [-8.3578, -10.3519, -12.0182], [-5.9595, -10.3495, -7.6554], [-11.9371, 0.0051, -9.8363], [-12.5765, -5.2344, -4.3728]]}}], "run_times": ["r²SCAN relaxation of the crystal, and its stresses in each functional, in our DFT code (9 atoms): 90 s on 16 vCPUs (AMD EPYC).", "r²SCAN relaxation in our DFT code (162 atoms): 30 s on 16 vCPUs (AMD EPYC).", "r²SCAN single point, with a search for lower electronic states, in our DFT code, 7 runs (161 to 163 atoms): 32 to 37 s each on one H200.", "PBEsol single point, with a search for lower electronic states, in our DFT code, 7 runs (161 to 163 atoms): 20 to 29 s each on one H200.", "RPBE single point, with a search for lower electronic states, in our DFT code, 7 runs (161 to 163 atoms): 19 to 28 s each on one H200.", "r²SCAN vibrations in our DFT code, 8 runs (161 to 163 atoms): 19 to 989 s each on one H200.", "search for forms on a learned potential, 6 runs (161 to 163 atoms): 42 to 229 s each on 16 vCPUs (AMD EPYC, Intel Xeon).", "r²SCAN single points on proposed structures in our DFT code, 7 runs (161 to 163 atoms): 7 to 19 s each on one H200.", "r²SCAN relaxation in our DFT code, 9 runs (161 to 163 atoms): 9 to 15 s each on one H200."]}